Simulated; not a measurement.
{"film": "amorphous InGaZnO₄", "defect": "one added O", "series": "Added O atoms in amorphous InGaZnO₄, from site to site", "method": "Plane-wave PAW DFT in our DFT code, at the one k-point (¼, ¼, ¼) and at the film's own fixed lattice. r²SCAN found the structures, with the middle of a smooth cutoff at 330 eV in the searches and then at 540 eV. HSE06, DD-PBE0 and HISS are single points at those structures, at 510 eV. DD-PBE0 has 1/ε∞ = 0.276 of exact exchange, by the film's calculated ε∞, and HISS is a double range-separated hybrid. An even number of electrons was relaxed without spin, and then tested for a lower magnetic state in r²SCAN, but in the hybrids only at a peroxide's saddles with a narrow gap. \"HSE06, relaxed\" is no single point, but has each structure converged again in HSE06. At each charge DFT relaxed starting structures about the site. Where a first round of those gave a form of the wanted sort, with an even number of electrons, a learned potential proposed more. The lowest form of that sort was taken, which needn't be the lowest in the cell. Where hops were searched, it then settled, step by step, into any lower minimum that it reaches with its charge kept, either over less than 0.2 eV or, if that minimum is no hop away, by a way no higher than its lowest hop. The film wasn't annealed about it. At −2 the added O is an oxide ion like the rest, and is taken to be the one that is left over when all O are matched to the perfect film's sites by the least movement. At 0 two O are bonded, as a peroxide. The first starts lay within about 3.5 Å of the chosen O, and were followed wherever they relaxed to. The charge −1, which has one hole within 4.2 Å of the added O, was searched from their forms. A single hole counts as trapped if two atoms have at least 0.45 of its spin in r²SCAN, by Hirshfeld's moments. r²SCAN tends to spread a hole, and to distort the film too little about it. It may find none where a hybrid would, and the hybrids' single points may bind one too weakly. That, or a missed form, would make the correlation energy U too low. So a hole was also relaxed in HSE06 directly, with the metals pushed back from one O near the defect, and the spin set there. It began from r²SCAN's lowest minimum, or from the form with no hole, and r²SCAN's starts may include its result. In \"HSE06, relaxed\", levels and comparisons between sites take the lower of the two forms, unless that hole went over 4.2 Å away. Where it's over 0.1 eV the lower, those comparisons leave out the other methods' values that involve this charge, as a film's means always do. They leave out those values in every method where HSE06's hole didn't stay at the defect, and r²SCAN's lies over 0.2 eV above one that spread or went elsewhere. A hop moves the defect by over 1.5 Å, or changes which anions are bonded to each other. It keeps its charge all the way, and in r²SCAN has a barrier back of at least 0.15 eV. Ways on which the charge leaves for a band weren't aimed at, and don't count. An oxide ion often moves by pushing on the next, so any O within 3 Å of it may make that move. But where the spare's own place moves no more than 1.5 Å, it's called a rearrangement, and isn't ranked among the ion's hops. A peroxide's paths were searched without spin, so a lower one on which its two holes part would be missed. A hop's barrier is r²SCAN's highest saddle over the start, with no zero-point energy or correction for images. Where it has several, those within 0.1 eV of that one were tested too, and some lower ones, as where its prefactor is large. So was every saddle at which a peroxide's bond is over 1.6 Å long, or shared with a third O, as the hybrids raise those. Its rate adds the waiting time over any of them that lengthens the wait by a quarter or more in some method. An untested one may still be the slowest. A rate is along that one way, and counts no time in any minimum but the start. A hop's end may fall further. A single hop may be undone, so these aren't the activation energies of diffusion. Climbing-image nudged elastic bands (NEBs) ran towards the likeliest neighbouring minima. A saddle was sought at each hump, and any that converged was relaxed down both sides, until saddles, or NEBs with no hump, joined the two ends, or a few rounds had run. The lowest hops found are given, with each sort of end in turn. Rates are from harmonic transition-state theory with quantum modes and no thermal expansion, times Skodje and Truhlar's tunnelling factor for a parabolic barrier. A prefactor is one saddle's rate divided by exp(−barrier/kT), so it includes the zero-point energy, which the barrier leaves out. Every method's rate has r²SCAN's prefactor, in which any other mode within 15 cm⁻¹ of zero counts as 15. The modes are the whole cell's, at the lower cutoff. Structures and charges are r²SCAN's. A way that was still unjoined after a few rounds of NEBs was dropped, unless those put it under every joined hop, in which case more were run. In, Ga and Zn count as bonded to O, F or N within 2.65, 2.35 and 2.5 Å, and to Cl within 0.35 more. Two anions are bonded within 2.1 Å, or 2.3 with Cl. A metal's count of O leaves out an added O₂. Its bond to O is broken or made if it passes that length by 0.15 Å on both sides.", "film's_making": "The film is modelled by 8 cubic, periodic and stoichiometric cells of 168 atoms, with no surface and no hydrogen of their own. A learned potential cooled each from a melt, at 10 K/ps from 1,900 to 700 K, at no pressure. r²SCAN relaxed the cells to zero pressure, though a cube keeps a shear stress of about 1 GPa, and aged them: it put a vacancy (neutral, and +2) or a proton at each O, or a hydride beside each metal atom, relaxed, undid that and relaxed again, and kept any form that was over 0.04 eV lower with no O–O or metal–metal bond. A wider search can still find lower ones. A sputtered or ALD film isn't made so, and its structure may differ.", "known_errors": "At 14 sites of seven such defects in two compositions, r²SCAN's search was repeated with about twice the starts and paths. Two, of F and Cl in an O's place, found lower starts and hadn't ended. Of the others' 14 lowest barriers, eight stayed within 0.05 eV, and six fell, by 3 to 23%, so a lower hop is often missed. Converged again in cells four times as large, in r²SCAN at the lower cutoff, 13 barriers moved by 0.06 eV (root mean square; 4% of their mean), and one of them by about 20%. Another, which moves 26 atoms, didn't converge there. At the same structures, 94 r²SCAN barriers, none of them O₂'s, differed in VASP by 0.05 eV (root mean square; 4% of their mean), and the oxide ion's by 9%. Against the RPA at the same structures, 131 barriers of F, Cl, N₂ and the oxide ion differed by 8% in r²SCAN, 4% in HSE06, 5% in DD-PBE0 and 14% in HISS (root mean squares, over their mean of 1.3 eV). But 31 of a peroxide were on average 5% under the RPA's in r²SCAN, and 28% over it in HSE06, 33% in DD-PBE0 and 55% in HISS. These defects' prefactors weren't tested, and nor was the harmonic approximation.", "lab_check": "We know of no measured barrier or rate that is surely this defect's, so these values are unchecked.", "cell": {"atoms": "In24 Ga24 Zn24 O96", "side_Å": 12.85, "film's_density_g/cm³": 5.84}, "site": "cell 7, site 140, an O that was chosen at random, apart from its cell's others, though its defect then led to a lower form of the cell", "charges": [{"charge": "−2", "start": {"it_is": "an oxide ion", "its_anions": [{"atom": "O", "its_metals_(and_how_many_O_each_has)": "Ga at 1.92 Å (5 O), Zn at 1.94 Å (5 O), Ga at 2.01 Å (5 O), In at 2.15 Å (6 O)", "Bader_charge_e": -1.31}]}, "other_charges'_lowest_forms,_with_electrons_at_the_conduction_edge": {"0": {"away_Å": 8.3, "over_this_start,_with_that_move_but_no_barrier_eV": {"r²SCAN": 2.39, "HSE06": 2.78, "DD-PBE0": 3.63, "HISS": 3.81, "HSE06, relaxed": 2.84}}}, "search": "43 relaxations at neighbouring places, 30 NEBs and 30 saddles, some of which may be the same", "hops": [{"hop": "the spare oxide ion moves on", "the_spare's_place_moves,_whichever_O_takes_it,_by_Å": 5.52, "saddles_on_the_way": 1, "film's_change": {"furthest_move": "O by 1.91 Å", "move_over_0.5_Å": "5 O", "bonds_broken": "1 In–O and 1 Ga–O", "bonds_made": "2 Ga–O and 1 Zn–O"}, "saddle": {"its_unstable_mode_moves_most": "O", "moving_O's_metals": "Ga at 1.81 Å (4 O), In at 2.16 Å (6 O)", "atoms_within_3.5_Å_of_the_moving_O_xyz": "O 0.00 0.00 0.00; Ga 1.74 0.28 0.42; In -1.95 0.80 -0.45; Ga -0.10 -1.51 -2.14; O -1.98 -1.16 -1.30; O 1.72 -1.15 1.74; In -0.16 -0.79 2.66; O 1.71 1.80 1.45; O 0.12 0.15 -2.93; Ga 0.33 1.88 -2.32; O -0.90 -2.51 1.61; O 0.12 -2.98 -0.98; Zn -1.74 -2.70 -0.11; O -1.33 2.46 -1.73; O -1.95 2.49 0.91; O 3.25 0.02 -0.59; O 1.64 2.62 -1.22; O -3.22 0.26 1.22; In 1.24 -3.15 0.83", "imaginary_wavenumber_cm⁻¹": 137}, "end": {"it_is": "an oxide ion", "its_anions": [{"atom": "O", "its_metals_(and_how_many_O_each_has)": "Ga at 1.88 Å (6 O), Ga at 1.91 Å (5 O), Zn at 1.92 Å (4 O)", "Bader_charge_e": -1.31}]}, "end_over_the_start_eV": {"r²SCAN": 0.63, "HSE06": 0.67, "DD-PBE0": 0.69, "HISS": 0.83, "HSE06, relaxed": 0.66}, "barrier_eV": {"r²SCAN": 0.93, "HSE06": 0.98, "DD-PBE0": 0.99, "HISS": 1.08, "HSE06, relaxed": 0.97}, "barrier's_range_across_methods": {"eV": 0.15, "percent_of_their_mean": 15}, "zero-point_change_eV": -0.04, "rates": {"100 °C": {"prefactor_THz": 37.0, "log10_of_the_rate_per_second": {"r²SCAN": 1.0, "HSE06": 0.4, "DD-PBE0": 0.1, "HISS": -1.0, "HSE06, relaxed": 0.4}, "range_in_decades": 2.0}, "250 °C": {"prefactor_THz": 34.0, "log10_of_the_rate_per_second": {"r²SCAN": 4.6, "HSE06": 4.1, "DD-PBE0": 4.0, "HISS": 3.1, "HSE06, relaxed": 4.2}, "range_in_decades": 1.4}, "400 °C": {"prefactor_THz": 33.0, "log10_of_the_rate_per_second": {"r²SCAN": 6.6, "HSE06": 6.2, "DD-PBE0": 6.1, "HISS": 5.4, "HSE06, relaxed": 6.2}, "range_in_decades": 1.1}}}, {"hop": "the spare oxide ion moves on", "the_spare's_place_moves,_whichever_O_takes_it,_by_Å": 3.91, "saddles_on_the_way": 1, "film's_change": {"furthest_move": "O by 1.91 Å", "move_over_0.5_Å": "4 O and 1 Ga", "bonds_broken": "3 In–O and 2 Ga–O", "bonds_made": "2 In–O and 1 Zn–O"}, "saddle": {"its_unstable_mode_moves_most": "O", "moving_O's_metals": "Ga at 1.80 Å (4 O), Zn at 1.93 Å (4 O), In at 2.48 Å (6 O)", "atoms_within_3.5_Å_of_the_moving_O_xyz": "O 0.00 0.00 0.00; Ga 1.33 -1.12 -0.49; Zn -1.77 0.36 0.69; O -0.43 1.42 1.89; In 0.66 2.39 0.10; O -1.59 -0.25 -2.30; O 2.65 -0.73 0.73; In 1.50 0.47 2.37; O 0.48 2.10 -1.99; O 0.44 -2.59 -1.32; O 2.01 -0.62 -2.09; O 0.44 -1.23 2.74; Ga -1.00 -1.93 -2.27; In -0.94 -2.44 1.87; O 2.48 1.92 1.07; O -2.66 -1.33 1.49; Ga -0.81 1.25 -3.07; O -3.29 1.19 -0.15", "imaginary_wavenumber_cm⁻¹": 99}, "end": {"it_is": "an oxide ion", "its_anions": [{"atom": "O", "its_metals_(and_how_many_O_each_has)": "Ga at 1.83 Å (4 O), Zn at 2.02 Å (4 O), In at 2.11 Å (5 O), In at 2.60 Å (7 O)", "Bader_charge_e": -1.31}]}, "end_over_the_start_eV": {"r²SCAN": 1.42, "HSE06": 1.42, "DD-PBE0": 1.41, "HISS": 1.31, "HSE06, relaxed": 1.42}, "barrier_eV": {"r²SCAN": 1.66, "HSE06": 1.69, "DD-PBE0": 1.69, "HISS": 1.65, "HSE06, relaxed": 1.69}, "barrier's_range_across_methods": {"eV": 0.04, "percent_of_their_mean": 3}, "zero-point_change_eV": 0.0, "rates": {"100 °C": {"prefactor_THz": 130.0, "log10_of_the_rate_per_second": {"r²SCAN": -8.3, "HSE06": -8.7, "DD-PBE0": -8.7, "HISS": -8.1, "HSE06, relaxed": -8.7}, "range_in_decades": 0.6}, "250 °C": {"prefactor_THz": 160.0, "log10_of_the_rate_per_second": {"r²SCAN": -1.8, "HSE06": -2.1, "DD-PBE0": -2.1, "HISS": -1.7, "HSE06, relaxed": -2.1}, "range_in_decades": 0.4}, "400 °C": {"prefactor_THz": 170.0, "log10_of_the_rate_per_second": {"r²SCAN": 1.8, "HSE06": 1.6, "DD-PBE0": 1.6, "HISS": 1.9, "HSE06, relaxed": 1.6}, "range_in_decades": 0.3}}}], "barriers_of_the_other_hops_that_were_found,_in_r²SCAN_at_the_lower_cutoff_eV": [1.94, 2.11, 2.29, 2.36, 2.68], "notes": ["While its hops were searched, it settled 0.26 eV under the first search's lowest form, in r²SCAN, and they start from there."]}, {"charge": "0", "start": {"it_is": "a peroxide ion", "bonds": ["O–O at 1.503 Å"], "its_anions": [{"atom": "O", "its_metals_(and_how_many_O_each_has)": "Ga at 1.92 Å (4 O), In at 2.22 Å (6 O)", "Bader_charge_e": -0.76}, {"atom": "O", "its_metals_(and_how_many_O_each_has)": "Zn at 2.00 Å (5 O), Ga at 2.16 Å (5 O)", "Bader_charge_e": -0.68}]}, "other_charges'_lowest_forms,_with_electrons_at_the_conduction_edge": {"−2": {"away_Å": 8.3, "over_this_start,_with_that_move_but_no_barrier_eV": {"r²SCAN": -2.39, "HSE06": -2.78, "DD-PBE0": -3.63, "HISS": -3.81, "HSE06, relaxed": -2.84}}}, "search": "36 relaxations at neighbouring places, 17 NEBs and 19 saddles, some of which may be the same", "hops": [{"hop": "the O–O bond passes to another pair of O", "saddles_on_the_way": 2, "film's_change": {"furthest_move": "O by 2.05 Å", "move_over_0.5_Å": "1 O", "bonds_broken": "1 Ga–O", "bonds_made": "1 Ga–O"}, "saddle": {"its_unstable_mode_moves_most": "O", "bonds": ["O–O at 1.998 Å", "O–O at 1.957 Å"], "its_anions": [{"atom": "O", "its_metals_(and_how_many_O_each_has)": "Ga at 1.87 Å (4 O), Zn at 2.09 Å (6 O), In at 2.15 Å (6 O)", "Bader_charge_e": -1.07}, {"atom": "O", "its_metals_(and_how_many_O_each_has)": "Ga at 1.92 Å (5 O), Zn at 1.93 Å (4 O), Zn at 2.03 Å (5 O)", "Bader_charge_e": -1.02}, {"atom": "O", "its_metals_(and_how_many_O_each_has)": "Ga at 1.99 Å (5 O), Zn at 2.11 Å (6 O), Zn at 2.43 Å (5 O)", "Bader_charge_e": -0.71}], "moving_O's_metals": "Ga at 1.99 Å (5 O), Zn at 2.11 Å (6 O), Zn at 2.43 Å (5 O)", "atoms_within_3.5_Å_of_the_moving_O_xyz": "O 0.00 0.00 0.00; O -0.91 -1.71 0.27; Ga -0.92 -0.45 1.71; O 1.18 1.60 0.20; Zn -0.86 1.92 -0.14; Zn 1.06 -2.17 0.24; Ga 2.57 0.57 -0.52; O -0.84 1.35 2.21; O 2.72 -1.12 0.18; O 0.47 -1.16 2.69; O -2.62 1.60 -0.89; O 0.97 -2.64 -1.77; O -0.39 2.64 -2.03; Ga 0.68 1.50 -2.94; O 2.31 0.75 -2.39; Zn -2.11 -2.53 -1.00", "imaginary_wavenumber_cm⁻¹": 260}, "end": {"it_is": "a peroxide ion", "bonds": ["O–O at 1.525 Å"], "its_anions": [{"atom": "O", "its_metals_(and_how_many_O_each_has)": "Zn at 1.93 Å (4 O), Zn at 2.00 Å (4 O), Ga at 2.32 Å (5 O)", "Bader_charge_e": -0.72}, {"atom": "O", "its_metals_(and_how_many_O_each_has)": "Ga at 1.84 Å (5 O)", "Bader_charge_e": -0.72}]}, "end_over_the_start_eV": {"r²SCAN": 0.04, "HSE06": 0.02, "DD-PBE0": 0.0, "HISS": -0.08, "HSE06, relaxed": 0.03}, "barrier_eV": {"r²SCAN": 0.52, "HSE06": 0.92, "DD-PBE0": 0.98, "HISS": 1.2, "HSE06, relaxed": 0.91}, "barrier's_range_across_methods": {"eV": 0.68, "percent_of_their_mean": 75}, "zero-point_change_eV": -0.03, "rates": {"100 °C": {"prefactor_THz": 2.5, "log10_of_the_rate_per_second": {"r²SCAN": 5.4, "HSE06": -0.1, "DD-PBE0": -0.8, "HISS": -3.9, "HSE06, relaxed": 0.0}, "range_in_decades": 9.2}, "250 °C": {"prefactor_THz": 2.2, "log10_of_the_rate_per_second": {"r²SCAN": 7.3, "HSE06": 3.4, "DD-PBE0": 2.9, "HISS": 0.7, "HSE06, relaxed": 3.5}, "range_in_decades": 6.6}, "400 °C": {"prefactor_THz": 2.0, "log10_of_the_rate_per_second": {"r²SCAN": 8.4, "HSE06": 5.4, "DD-PBE0": 5.0, "HISS": 3.3, "HSE06, relaxed": 5.5}, "range_in_decades": 5.1}}}], "barriers_of_the_other_hops_that_were_found,_in_r²SCAN_at_the_lower_cutoff_eV": [1.3, 1.55, 1.69, 1.77, 1.81, 1.82, 1.84], "notes": ["r²SCAN's search also met a minimum 0.37 eV under the start, with the defect 3.9 Å away and 2 of the atoms moved by over 0.5 Å.", "In r²SCAN, HSE06, DD-PBE0, HISS and relaxed HSE06, another charge's lowest form lies under the top of every hop that was found, so it may sooner change its charge in a film that has free electrons. Doing so in place may take more."]}], "note_on_the_runs": "A run of rough relaxations has up to four, with the time of all and the steps of the longest.", "run_times": ["rough r²SCAN relaxations of a search, in our DFT code, 87 runs (169 atoms): 238 to 2,346 s each on 4 vCPUs (AMD EPYC, AMD EPYC 9755, Intel Xeon).", "rough r²SCAN bands, with their saddles and descents, in our DFT code, 197 runs (169 atoms): 142 to 4,992 s each on 4 vCPUs (AMD EPYC, AMD EPYC 9755, Intel Xeon).", "r²SCAN saddle search and single point, in our DFT code, 3 runs (169 atoms): 469 to 1,151 s each on 8 vCPUs (Intel Xeon).", "single points in HSE06, DD-PBE0, HISS, with the search for lower states, in our DFT code, 6 runs (169 atoms): 38 to 58 s each on one H100.", "HSE06 saddle search and single point, in our DFT code, 3 runs (169 atoms): 33 to 36 s each on one H100.", "r²SCAN relaxation and single point, in our DFT code, 3 runs (169 atoms): 218 to 729 s each on 8 vCPUs (AMD EPYC, Intel Xeon).", "HSE06 relaxation and single point, in our DFT code, 3 runs (169 atoms): 22 to 31 s each on one H100.", "the whole cell's rough r²SCAN force constants, by finite differences, in our DFT code, 5 runs (169 atoms): 166 to 191 s each on one H100."]}